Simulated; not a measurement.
{"material": "Pnma NaMgF₃(001) on R3c LiTaO₃(11-20)", "family": "junctions of semiconductors and insulators", "design": {"substrate": "LiTaO3", "film": "NaMgF3", "fit": 1}, "method": "One abrupt interface between two stoichiometric slabs in vacuum, at 0 K, with the film strained to the substrate. Indices are on the axes of each space group's standard setting. Each crystal was relaxed beforehand in r²SCAN+rVV10 in VASP. The learned potential PET-MAD ranked its faces and endings, and with D3 chose the arrangement, and but for magnetic metals and some other magnets set the film's thinning and inner displacements and each slab's far face, which DFT holds as they are. r²SCAN+rVV10 in our DFT code (PAW, 480 eV, dipole correction) relaxed up to 6 Å on each side of the interface, and the same atoms of each slab alone, for up to three pairs of endings. The values are those of the pair with the highest work of separation less the cost of its two cuts, which is the potential's less what the bare slabs gain in DFT. Band edges are those of the unstrained bulk crystals in HSE06, plus any spin–orbit shift from r²SCAN in VASP, lined up by the atoms' potentials in each slab's middle, and followed to the interface along any field there.", "check_against_measurements": {"summary": "The valence offsets were compared with published measurements on 103 pairs, whatever face was measured, and the conduction offsets on 40, many of them derived from measured gaps. They were 0.91 and 0.93 eV off (root mean square). Half of the valence offsets were within 0.38 eV, but 19 missed by over 1 eV, and the worst by 3.9 eV. Sorted afterwards, those with a face that is said to be made neutral by a partly filled plane, or with a warning of a field, did no better than predicting no change, and those with a gap of over 6 eV were about 1.2 eV off. The work and the dipole are unchecked. About a fifth of the library was added after this comparison: most of its magnets, ordered alloys and semimetals, every crystal of over 24 atoms, and those with Pr, Nd or a noble gas.", "properties": {"valence offset": {"bar": "missed, with a mean error in a change of 0.92 eV, against a bar of 0.35 and 1.76 for predicting no change", "least_change_taken_as_resolved": "0.95 eV"}, "conduction offset": {"bar": "missed, with a mean error in a change of 0.70 eV, against a bar of 0.35 and 1.42 for predicting no change", "least_change_taken_as_resolved": "0.95 eV"}}}, "known_limit": "Our DFT code often warns that a k-mesh, which is shifted off Γ, lacks the crystal's symmetry. For 107 bulk crystals with that warning, the HSE06 gaps were within 0.1 eV of VASP's. Its effect on the slabs is untested.", "warnings": ["Nothing tests how far the two crystals would react in time, or whether this interface could be grown. Other faces, endings or oxygen contents can give very different values."], "caution": "Some of these results are doubtful; see the notes after them.", "substrate": {"formula": "LiTaO3", "space_group": "R3c", "lattice_lengths_A": [5.113, 5.113, 13.757], "face": "(11-20)", "cells_in_the_ending": 1, "outer_planes_before_relaxing": "O, O at 0.7 Å, O at 1.0 Å, Li₂Ta₂ at 1.6 Å (the cut goes through a plane of O₃, and leaves it partly filled, with O)", "on_the_relaxed_bare_face": "each element's outermost atom lies at a depth of 0.0 Å for O, 1.1 Å for Ta and 1.3 Å for Li", "hse06_gap_eV": 5.24, "r2scan_rvv10_gap_without_spin_orbit_coupling_eV": 4.32, "spin_orbit_coupling_included": true, "bare_ionisation_energy_eV": 9.05, "bare_electron_affinity_eV": 3.81}, "film": {"formula": "NaMgF3", "space_group": "Pnma", "lattice_lengths_A": [5.442, 7.553, 5.269], "face": "(001)", "cells_in_the_ending": 1, "outer_planes_before_relaxing": "F₂, F at 0.5 Å, Na₂Mg₂ at 1.0 Å, F at 1.6 Å", "on_the_relaxed_bare_face": "each element's outermost atom lies at a depth of 0.0 Å for F, 0.5 Å for Na and 0.9 Å for Mg", "note": "The lattice lengths are the unstrained crystal's, and the bare levels the strained film's.", "hse06_gap_eV": 9.61, "r2scan_rvv10_gap_without_spin_orbit_coupling_eV": 8.16, "spin_orbit_coupling_included": false, "bare_ionisation_energy_eV": 10.28, "bare_electron_affinity_eV": 0.67}, "fit": "1 cell of NaMgF₃(001) on 1 of LiTaO₃(11-20), with [100] along [1-10-1], in 40.6 Å² and 150 atoms; the film is strained by +3.9% and −5.0% in the plane and +0.6% along its normal", "values": {"valence_offset_eV": -2.47, "conduction_offset_eV": 1.89, "work_of_separation_J_per_m2": 2.19, "shortest_distance_across_A": 1.99, "interface_dipole_eV": -1.24, "alignment": "straddling (type I), with the lower conduction edge in LiTaO₃ and the higher valence edge in LiTaO₃"}, "standard_errors": {}, "definitions": {"valence_offset_eV": "The film's valence edge less the substrate's.", "conduction_offset_eV": "The film's conduction edge less the substrate's.", "work_of_separation_J_per_m2": "The energy to part the interface into two relaxed slabs, with the film still strained.", "shortest_distance_across_A": "The shortest distance between an atom of the substrate and one of the film.", "interface_dipole_eV": "How far joining raises the film's levels against the substrate's, from where a common vacuum level puts them."}, "search": ["the learned potential PET-MAD, with D3's dispersion, relaxed 32 placings of 2 pairs of endings, and has a work of separation of 2.27 J/m² for this one", "LiTaO₃ ends, before relaxing and in one cell of its face, in O, O at 0.7 Å, O at 1.0 Å, Li₂Ta₂ at 1.6 Å (the cut goes through a plane of O₃, and leaves it partly filled, with O)", "NaMgF₃ ends, before relaxing and in one cell of its face, in F₂, F at 0.5 Å, Na₂Mg₂ at 1.0 Å, F at 1.6 Å"], "other_endings": ["in the same DFT with LiTaO₃ ending in O₂, O at 0.3 Å, Li₂Ta₂ at 1.0 Å, O₂ at 1.8 Å, which ranks 0.10 J/m² behind: valence offset −2.61 eV, conduction offset +1.75 eV, dipole −0.70 eV and work of separation 2.11 J/m², with a bare ionisation energy of 8.36 eV for LiTaO₃ and F–Li nearest across (its joined cell's furthest atom, of F, moved 2.41 Å; less sure, for a rearranged joined cell)"], "bonding": "shortest distance across 1.99 Å (F–Li, the film's atom first); contacts within 1.17 times their covalent radii and 0.7 Å of both atoms' shortest: F–Li 4.9 per nm² at 1.99–2.03 Å, Mg–O 4.9 per nm² at 2.00–2.04 Å, F–Ta 4.9 per nm² at 2.15–2.18 Å, Na–O 9.9 per nm² at 2.22–2.57 Å", "structure": {"cell_A": [[5.454, 0.0, 0.0], [0.66, 7.446, 0.0], [0.0, 0.0, 53.76]], "symbols": "O O O Li Li Ta Ta O O O O O O Li Li Ta Ta O O O O O O Li Li Ta Ta O O O O O O Li Li Ta Ta O O O O O O Li Li Ta Ta O O O O O O Li Li Ta Ta O O O O O O Li Li Ta Ta O O O O O O Li Li Ta Ta O O O F F F Na Mg Mg Na F F F F F F Na Mg Mg Na F F F F F F Na Mg Mg Na F F F F F F Na Mg Mg Na F F F F F F Na Mg Mg Na F F F F F F Na Mg Mg Na F F F F F F Na Mg Mg Na F F F", "substrate_atoms": 80, "positions_from_the_learned_potential_A": [[1.73, 5.27, 7.39], [1.4, 1.2, 7.88], [5.03, 3.45, 8.1], [3.12, 3.71, 8.84], [2.7, 0.15, 8.8], [5.88, 5.21, 8.56], [5.38, 1.62, 8.76], [5.33, 7.13, 8.69], [3.4, 1.91, 9.69], [1.57, 4.67, 9.93], [4.3, 4.86, 10.24], [0.66, 1.93, 10.45], [2.74, 7.15, 10.69], [0.15, 0.05, 11.53], [5.76, 3.82, 11.31], [2.56, 1.63, 11.35], [2.89, 5.35, 11.35], [2.55, 3.41, 12.0], [1.03, 5.7, 12.29], [4.05, 1.0, 12.35], [1.31, 1.03, 12.92], [3.77, 5.7, 13.01], [5.24, 3.43, 13.27], [3.09, 3.74, 13.92], [2.76, 0.02, 13.92], [5.59, 5.35, 13.92], [5.26, 1.63, 13.92], [5.57, 7.15, 14.58], [3.44, 1.98, 14.83], [1.66, 4.75, 14.92], [4.39, 4.75, 15.49], [0.72, 1.98, 15.57], [2.84, 7.15, 15.83], [0.03, 0.02, 16.48], [0.36, 3.74, 16.48], [2.53, 1.63, 16.48], [2.86, 5.35, 16.48], [2.51, 3.43, 17.13], [1.05, 5.71, 17.39], [4.06, 1.03, 17.48], [1.33, 1.03, 18.04], [3.77, 5.71, 18.13], [5.24, 3.43, 18.38], [3.09, 3.74, 19.04], [2.76, 0.02, 19.04], [5.59, 5.35, 19.04], [5.26, 1.63, 19.04], [5.57, 7.15, 19.69], [3.44, 1.98, 19.95], [1.66, 4.75, 20.03], [4.39, 4.75, 20.6], [0.72, 1.98, 20.68], [2.84, 7.15, 20.94], [0.03, 0.02, 21.59], [0.36, 3.74, 21.59], [2.53, 1.63, 21.59], [2.86, 5.35, 21.59], [2.51, 3.43, 22.25], [1.04, 5.71, 22.49], [4.05, 1.03, 22.58], [1.33, 1.02, 23.16], [3.75, 5.69, 23.25], [5.24, 3.43, 23.5], [3.09, 3.77, 24.12], [3.41, 7.43, 24.15], [5.61, 5.37, 24.15], [5.27, 1.64, 24.15], [5.52, 7.16, 24.81], [3.42, 2.01, 25.02], [1.66, 4.81, 25.12], [4.43, 4.75, 25.74], [0.65, 1.96, 25.81], [2.8, 7.17, 26.1], [5.42, 0.1, 26.78], [0.37, 3.69, 26.81], [2.57, 1.63, 26.64], [2.93, 5.33, 26.72], [2.38, 3.46, 27.27], [3.97, 1.16, 27.75], [3.71, 5.65, 28.33], [3.75, 5.47, 46.37], [3.39, 1.87, 46.35], [5.95, 7.28, 46.09], [2.54, 3.73, 45.6], [5.01, 1.64, 45.4], [5.38, 5.52, 45.42], [2.86, 7.41, 45.89], [5.6, 3.55, 45.47], [1.64, 5.65, 44.41], [1.24, 1.38, 44.39], [4.49, 5.63, 43.73], [4.06, 1.2, 43.8], [2.83, 3.48, 43.35], [5.96, 7.16, 42.79], [2.43, 1.63, 42.8], [2.77, 5.35, 42.8], [5.1, 3.55, 42.75], [2.74, 7.21, 42.29], [1.15, 4.97, 41.71], [0.84, 2.02, 41.7], [3.84, 4.97, 41.18], [3.55, 2.01, 41.2], [5.46, 7.21, 40.65], [2.29, 3.51, 40.18], [5.15, 1.62, 40.12], [5.48, 5.35, 40.12], [3.2, 7.18, 40.05], [5.49, 3.48, 39.59], [1.65, 5.72, 39.06], [1.29, 1.24, 39.04], [4.38, 5.72, 38.53], [4.01, 1.24, 38.54], [2.76, 3.48, 37.99], [5.93, 7.18, 37.53], [2.42, 1.62, 37.47], [2.75, 5.35, 37.47], [5.02, 3.51, 37.4], [2.74, 7.21, 36.94], [1.12, 4.97, 36.41], [0.82, 2.01, 36.39], [3.84, 4.97, 35.87], [3.55, 2.01, 35.9], [5.46, 7.21, 35.34], [2.29, 3.51, 34.88], [5.15, 1.62, 34.82], [5.48, 5.35, 34.82], [3.2, 7.18, 34.75], [5.49, 3.48, 34.29], [1.61, 5.71, 33.69], [1.28, 1.24, 33.7], [4.35, 5.75, 33.28], [4.04, 1.27, 33.2], [2.69, 3.47, 32.67], [5.9, 7.13, 32.16], [2.43, 1.62, 32.13], [2.79, 5.33, 32.15], [5.14, 3.4, 32.1], [2.79, 7.2, 31.65], [1.31, 5.0, 30.83], [0.92, 2.0, 30.89], [4.09, 4.84, 30.79], [3.6, 1.96, 30.53], [5.57, 7.2, 29.95], [2.53, 3.63, 29.55], [5.15, 1.62, 29.35], [5.38, 5.34, 29.39], [2.63, 0.01, 29.55], [5.44, 3.48, 28.75], [1.03, 5.77, 27.68], [1.25, 1.09, 28.25]], "relaxed_positions_A": [[1.73, 5.27, 7.39], [1.4, 1.2, 7.88], [5.03, 3.45, 8.1], [3.12, 3.71, 8.84], [2.7, 0.15, 8.8], [5.88, 5.21, 8.56], [5.38, 1.62, 8.76], [5.33, 7.13, 8.69], [3.4, 1.91, 9.69], [1.57, 4.67, 9.93], [4.3, 4.86, 10.24], [0.66, 1.93, 10.45], [2.74, 7.15, 10.69], [0.15, 0.05, 11.53], [5.76, 3.82, 11.31], [2.56, 1.63, 11.35], [2.89, 5.35, 11.35], [2.55, 3.41, 12.0], [1.03, 5.7, 12.29], [4.05, 1.0, 12.35], [1.31, 1.03, 12.92], [3.77, 5.7, 13.01], [5.24, 3.43, 13.27], [3.09, 3.74, 13.92], [2.76, 0.02, 13.92], [5.59, 5.35, 13.92], [5.26, 1.63, 13.92], [5.57, 7.15, 14.58], [3.44, 1.98, 14.83], [1.66, 4.75, 14.92], [4.39, 4.75, 15.49], [0.72, 1.98, 15.57], [2.84, 7.15, 15.83], [0.03, 0.02, 16.48], [0.36, 3.74, 16.48], [2.53, 1.63, 16.48], [2.86, 5.35, 16.48], [2.51, 3.43, 17.13], [1.05, 5.71, 17.39], [4.06, 1.03, 17.48], [1.33, 1.03, 18.04], [3.77, 5.71, 18.13], [5.24, 3.43, 18.38], [3.09, 3.74, 19.04], [2.76, 0.02, 19.04], [5.59, 5.35, 19.04], [5.26, 1.63, 19.04], [5.57, 7.15, 19.69], [3.44, 1.98, 19.95], [1.66, 4.75, 20.03], [4.39, 4.75, 20.6], [0.72, 1.98, 20.68], [2.84, 7.15, 20.94], [0.03, 0.02, 21.59], [0.36, 3.74, 21.59], [2.53, 1.63, 21.59], [2.86, 5.35, 21.59], [2.51, 3.43, 22.25], [1.04, 5.72, 22.5], [4.05, 1.04, 22.59], [1.33, 1.02, 23.17], [3.75, 5.69, 23.25], [5.25, 3.43, 23.51], [3.08, 3.78, 24.13], [3.4, 7.43, 24.16], [5.6, 5.36, 24.15], [5.27, 1.63, 24.15], [5.52, 7.16, 24.81], [3.42, 2.01, 25.03], [1.66, 4.81, 25.13], [4.42, 4.75, 25.75], [0.65, 1.95, 25.82], [2.8, 7.17, 26.11], [5.4, 0.11, 26.78], [0.35, 3.67, 26.83], [2.56, 1.64, 26.65], [2.92, 5.33, 26.73], [2.36, 3.46, 27.28], [3.96, 1.17, 27.76], [3.69, 5.64, 28.35], [3.75, 5.47, 46.4], [3.39, 1.87, 46.38], [5.95, 7.28, 46.12], [2.54, 3.73, 45.63], [5.02, 1.64, 45.43], [5.38, 5.52, 45.44], [2.86, 7.41, 45.91], [5.61, 3.56, 45.5], [1.64, 5.65, 44.44], [1.24, 1.39, 44.41], [4.49, 5.63, 43.75], [4.06, 1.2, 43.82], [2.83, 3.48, 43.38], [5.96, 7.17, 42.82], [2.43, 1.63, 42.83], [2.78, 5.35, 42.82], [5.1, 3.55, 42.78], [2.74, 7.22, 42.31], [1.15, 4.97, 41.74], [0.84, 2.03, 41.73], [3.85, 4.97, 41.2], [3.55, 2.02, 41.22], [5.46, 7.22, 40.67], [2.29, 3.51, 40.21], [5.15, 1.63, 40.14], [5.48, 5.35, 40.15], [3.21, 7.19, 40.08], [5.49, 3.49, 39.62], [1.66, 5.72, 39.08], [1.29, 1.24, 39.07], [4.38, 5.73, 38.55], [4.02, 1.24, 38.57], [2.76, 3.49, 38.02], [5.93, 7.19, 37.56], [2.42, 1.63, 37.49], [2.75, 5.35, 37.49], [5.02, 3.51, 37.43], [2.74, 7.22, 36.97], [1.12, 4.97, 36.44], [0.83, 2.02, 36.42], [3.85, 4.97, 35.9], [3.55, 2.02, 35.92], [5.46, 7.22, 35.37], [2.29, 3.51, 34.91], [5.15, 1.63, 34.84], [5.48, 5.35, 34.84], [3.21, 7.19, 34.78], [5.49, 3.49, 34.32], [1.62, 5.71, 33.72], [1.29, 1.25, 33.73], [4.35, 5.76, 33.31], [4.05, 1.27, 33.23], [2.7, 3.47, 32.7], [5.91, 7.14, 32.18], [2.43, 1.63, 32.15], [2.79, 5.33, 32.17], [5.14, 3.41, 32.12], [2.79, 7.21, 31.67], [1.32, 5.01, 30.84], [0.9, 1.99, 30.93], [4.1, 4.84, 30.82], [3.59, 1.97, 30.56], [5.56, 7.2, 29.98], [2.57, 3.66, 29.55], [5.14, 1.62, 29.36], [5.38, 5.35, 29.4], [2.62, 0.01, 29.56], [5.44, 3.48, 28.78], [1.01, 5.78, 27.69], [1.25, 1.09, 28.27]], "largest_force_eV_per_A": 0.071}, "notes_on_the_results": {"warnings": ["LiTaO₃'s bare levels, and so the dipole, are those of its partly filled plane, and may be far from a real surface's. So may the line-up, where the crystals hardly bond."]}, "run_times": ["structure search with the learned potential PET-MAD and D3 (150 atoms): 528 s on 16 vCPUs (AMD EPYC).", "r²SCAN+rVV10 potentials and edges of a bulk crystal in our DFT code, 2 runs (10 to 20 atoms): 5 to 17 s each on 16 vCPUs (AMD EPYC, Intel Xeon).", "HSE06 band edges of a bulk crystal in our DFT code, 2 runs (10 to 20 atoms): 10 to 13 s each on 16 vCPUs (AMD EPYC).", "r²SCAN+rVV10 relaxation of a slab in our DFT code, 5 runs (70 to 150 atoms): 53 to 629 s each on 16 vCPUs (AMD EPYC).", "r²SCAN+rVV10 single point of a slab in our DFT code, 5 runs (70 to 150 atoms): 35 to 159 s each on 16 vCPUs (AMD EPYC, Intel Xeon)."]}